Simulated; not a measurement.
{"property": "how strain changes a point defect's energies", "host": "zinc-blende GaAs", "formula": "GaAs", "defect": "S on a site of As paired with an interstitial H", "symbol": "S_As–H_i", "method": "Plane-wave PAW DFT, in a supercell of 256 sites with one k-point away from Γ, Gaussian smearing of 0.01 eV and no symmetry, at 0 K and without vibrations, dispersion or spin–orbit coupling. Each charge starts from its own lowest site, structure and spin, which a search of many sites, rebonded shapes and random moves had found in r²SCAN and HSE06, without strain and with an older build. HSE06 relaxed the atoms to 0.005 eV/Å without strain, and to 0.01 at each strain of the series. DD-r²SCAN and r²SCAN each moved the atoms again, without strain. Each method has its own lattice and elastic constants, and its cutoff's middle is 510 eV in HSE06, 570 eV in DD-r²SCAN and 570 eV in r²SCAN. DD-r²SCAN is a dielectric-dependent global hybrid on r²SCAN, whose 8.6% of exact exchange is the inverse of r²SCAN's optical permittivity. G₀W₀ gives only the slope of the host's gap, on r²SCAN's orbitals and lattice and among 6×6×6 k-points, and warned that its gap or screening isn't converged. Each relaxed cell was searched for lower electronic states. A strained one starts from the unstrained structure and magnetic order, so another form may come lower under strain. Dipoles come from the stress less the perfect supercell's, averaged over the defect's own symmetry. Charged formation energies have Kumagai and Oba's correction, with r²SCAN's static permittivity and its slope in the strain. Their dipoles take the band edge's own slope, in place of the program's estimated offset.", "known_error": "Against measurements, and as a share of their mean size, HSE06 missed the volumes of 12 dopants in Si, Ge, GaAs and diamond by 20% on average, the pressure shifts of 16 levels in Si, Ge, GaAs and InP by 19%, and the traceless dipoles of 6 defects in Si and diamond by 26%, with every clear sign right. Most of those levels' shifts are largely the band's own. No other host was checked, and so no oxide or nitride.", "definitions": "Strain and stress are positive in tension. The conventional cell's a lies along x and its b in the plane of x and y, and tensors are listed as xx, yy, zz, yz, xz and xy. The elastic dipole is minus the formation energy's slope in the strain, with the atoms' chemical potentials fixed. The relaxation volume is that energy's slope in the pressure, where 1 Å³ is 6.24 meV/GPa. It's the crystal's change of volume at a fixed number of sites. An atom's listed neighbours are only its nearest, and may leave out bonds that are over about a tenth longer. A charged defect's values depend on where its electrons go, and have the Fermi level tied to the valence band's top unless they name the conduction band. Where a strain splits either edge, dipoles and slopes take its mean, while the series takes the highest valence state and the lowest conduction one. Under biaxial strain the crystal is a film on the named plane with a free face, and under uniaxial stress a bar along the named direction with free sides, both by linear elasticity. Slopes are for the printed orientation under each equivalent plane or direction. The series takes at each sign the one that lowers the energy most, as if the defect could turn. Each charge is oriented and turned by itself, so the difference of two charges' printed slopes needn't be a level's.", "notes": ["At the charge +2: In the search this pair lay above its separated parts at every Fermi level, so it isn't bound, and would last only while they can't move."], "host_crystal": {"space_group": "F-43m", "a_b_c_Å": {"HSE06": [5.683, 5.683, 5.683], "DD-r²SCAN": [5.658, 5.658, 5.658], "r²SCAN": [5.668, 5.668, 5.668]}, "volume_per_atom_Å3": {"HSE06": 22.95, "DD-r²SCAN": 22.64, "r²SCAN": 22.76}, "bulk_modulus_GPa": {"HSE06": 72, "DD-r²SCAN": 75, "r²SCAN": 72}, "elastic_constants_in_HSE06_GPa": {"C11": 117, "C12": 50, "C44": 60}, "band_gap_eV": {"HSE06": 1.29, "DD-r²SCAN": 1.4, "r²SCAN": 0.96}, "gap_under_pressure_meV_per_GPa": {"HSE06": 118.0, "DD-r²SCAN": 113.3, "r²SCAN": 110.7, "G₀W₀": 123.9}, "dipole_to_add_per_unit_charge_for_the_conduction_band_in_HSE06_eV": [8.5, 8.5, 8.5, 0.0, 0.0, 0.0]}, "states": [{"charge": 2, "net_spin_μB": 0, "structure_in_HSE06": {"point_group_within_0.04_Å": "m", "in_words": "One S has 4 Ga at 2.37 to 2.55 Å, and lies on a site of As, which in the perfect crystal has 4 neighbours at a mean 2.46 Å. One H lies between the sites, with 1 As at 1.54 Å and 1 Ga at 1.87 Å. The host's other largest moves are Ga by 0.56 Å and As by 0.38 Å.", "nearest_atoms_Å": ["S -0.30 -1.10 -1.10", "H 0.30 1.10 1.10", "As -0.54 2.01 2.01", "Ga 1.43 0.05 0.05", "Ga 1.15 -2.55 -2.55", "Ga -1.77 -2.52 0.42", "Ga -1.77 0.42 -2.52"]}, "Bader_charges_and_volumes_in_HSE06": "S -0.98 e and 28.5 Å³; H -0.35 e and 7.8 Å³; the perfect host's As -0.81 e and 29.4 Å³; the perfect host's Ga +0.81 e and 16.5 Å³", "elastic_dipole_eV": {"HSE06": [5.4, 5.7, 5.7, 1.3, -1.5, -1.5], "DD-r²SCAN": [5.6, 6.0, 6.0, 1.3, -1.5, -1.5], "r²SCAN": [5.6, 5.9, 5.9, 1.2, -1.4, -1.4]}, "relaxation_volume_Å3": {"HSE06": 12.5, "DD-r²SCAN": 12.5, "r²SCAN": 12.8}, "relaxation_volume_with_the_Fermi_level_at_the_conduction_band_Å3": {"HSE06": 50.3, "DD-r²SCAN": 48.8, "r²SCAN": 48.3}, "slopes_of_the_formation_energy": {"meV_per_%_of_biaxial_strain": {"(0 0 1), (0 1 0)": {"HSE06": -62, "DD-r²SCAN": -65, "r²SCAN": -64}, "(1 0 0)": {"HSE06": -69, "DD-r²SCAN": -71, "r²SCAN": -70}}, "meV_per_%_of_strain_under_uniaxial_stress": {"[1 1 0], [1 0 1]": {"HSE06": -15, "DD-r²SCAN": -17, "r²SCAN": -17}, "[1 -1 0], [1 0 -1]": {"HSE06": -46, "DD-r²SCAN": -47, "r²SCAN": -46}, "[0 1 1]": {"HSE06": -47, "DD-r²SCAN": -48, "r²SCAN": -47}, "[0 1 -1]": {"HSE06": -21, "DD-r²SCAN": -22, "r²SCAN": -22}}}}, {"charge": 0, "net_spin_μB": 0, "structure_in_HSE06": {"point_group_within_0.04_Å": "3m", "in_words": "One H lies between the sites, with 1 Ga at 1.61 Å. One S has 3 Ga at 2.39 Å, and lies on a site of As, which in the perfect crystal has 4 neighbours at a mean 2.46 Å. The host's other largest moves are Ga by 0.89 Å.", "nearest_atoms_Å": ["H -1.47 1.47 -1.47", "S 1.47 -1.47 1.47", "Ga -0.53 0.53 -0.53", "Ga 2.82 -2.82 0.05", "Ga 0.05 -2.82 2.82", "Ga 2.82 -0.05 2.82"]}, "Bader_charges_and_volumes_in_HSE06": "H -0.47 e and 6.5 Å³; S -0.97 e and 30.0 Å³", "elastic_dipole_eV": {"HSE06": [1.4, 1.4, 1.4, -1.2, 1.2, -1.2], "DD-r²SCAN": [1.5, 1.5, 1.5, -1.1, 1.1, -1.1], "r²SCAN": [1.5, 1.5, 1.5, -1.1, 1.1, -1.1]}, "relaxation_volume_Å3": {"HSE06": 3.0, "DD-r²SCAN": 3.2, "r²SCAN": 3.2}, "slopes_of_the_formation_energy": {"meV_per_%_of_biaxial_strain": {"(0 0 1), (0 1 0), (1 0 0)": {"HSE06": -16, "DD-r²SCAN": -17, "r²SCAN": -17}}, "meV_per_%_of_strain_under_uniaxial_stress": {"[1 1 0], [1 0 -1], [0 1 1]": {"HSE06": 4, "DD-r²SCAN": 3, "r²SCAN": 3}, "[1 -1 0], [0 1 -1], [1 0 1]": {"HSE06": -20, "DD-r²SCAN": -20, "r²SCAN": -20}}}}], "levels": [{"transition": "(+2/0)", "above_the_valence_band_eV": {"HSE06": 0.33, "DD-r²SCAN": 0.29, "r²SCAN": 0.11}, "growth_of_its_distance_from_the_valence_band_meV_per_GPa": {"HSE06": -29, "DD-r²SCAN": -29, "r²SCAN": -30}, "growth_of_its_distance_from_the_conduction_band_meV_per_GPa": {"HSE06": 147, "DD-r²SCAN": 142, "r²SCAN": 141}}], "agreement_of_the_methods": "Each of the defect's volumes and slopes has 3 methods. Of the 13 that aren't close to zero, they agree on every sign, and their range is a median 4% of the largest size. They agree on the order of the charges' volumes.", "series_in_HSE06": {"hydrostatic_pressure": {"volume_change_%": [-1.5, 0.0, 1.5], "pressure_GPa": [1.12, 0.0, -1.04], "band_gap_eV": [1.413, 1.285, 1.158], "charge_+2": {"change_in_formation_energy_meV": [86, 0, -83], "the_same_at_the_conduction_band_meV": [341, 0, -337], "mean_distance_from_S_to_its_4_nearest_Ga_Å": [2.477, 2.493, 2.51], "mean_distance_from_H_to_its_1_nearest_As_Å": [1.539, 1.542, 1.545]}, "charge_0": {"change_in_formation_energy_meV": [19, 0, -22], "mean_distance_from_H_to_its_1_nearest_Ga_Å": [1.616, 1.615, 1.614], "mean_distance_from_S_to_its_3_nearest_Ga_Å": [2.376, 2.386, 2.395]}, "(+2/0)_above_the_valence_band_eV": [0.293, 0.327, 0.357]}, "biaxial_strain_on_(0 0 1)_unless_another_is_named": {"strain_%": [-2.0, -1.0, 0.0, 1.0, 2.0], "stress_GPa": [-2.67, -1.29, 0.0, 1.2, 2.32], "volume_change_per_unit_strain": 1.15, "band_gap_eV": [1.393, 1.343, 1.285, 1.115, 0.947], "rise_of_the_valence_top_beyond_its_mean_slope_meV": [83, 39, 0, 72, 139], "what_spin–orbit_coupling_would_add_to_that_rise_meV": [1, 0, 0, -30, -49], "charge_+2": {"plane": ["(0 0 1)", "(0 0 1)", null, "(1 0 0)", "(1 0 0)"], "change_in_formation_energy_meV": [272, 136, 0, 70, 126], "the_same_at_the_conduction_band_meV": [487, 252, 0, -270, -550], "mean_distance_from_S_to_its_4_nearest_Ga_Å": [2.467, 2.48, 2.493, 2.504, 2.515], "mean_distance_from_H_to_its_1_nearest_As_Å": [1.538, 1.54, 1.542, 1.543, 1.543]}, "charge_0": {"change_in_formation_energy_meV": [25, 14, 0, -17, -36], "mean_distance_from_H_to_its_1_nearest_Ga_Å": [1.616, 1.616, 1.615, 1.614, 1.613], "mean_distance_from_S_to_its_3_nearest_Ga_Å": [2.372, 2.379, 2.386, 2.393, 2.4]}, "(+2/0)_above_the_valence_band_eV": [0.203, 0.266, 0.327, 0.283, 0.245]}, "uniaxial_stress_along_[1 1 0]_unless_another_is_named": {"strain_%": [-1.0, 0.0, 1.0], "stress_GPa": [-1.25, 0.0, 1.19], "volume_change_per_unit_strain": 0.56, "band_gap_eV": [1.271, 1.285, 1.201], "rise_of_the_valence_top_beyond_its_mean_slope_meV": [60, 0, 34], "what_spin–orbit_coupling_would_add_to_that_rise_meV": [-25, 0, -7], "charge_+2": {"direction": ["[1 1 0]", null, "[0 1 1]"], "change_in_formation_energy_meV": [134, 0, 19], "the_same_at_the_conduction_band_meV": [105, 0, -149], "mean_distance_from_S_to_its_4_nearest_Ga_Å": [2.487, 2.493, 2.497], "mean_distance_from_H_to_its_1_nearest_As_Å": [1.543, 1.542, 1.544]}, "charge_0": {"direction": ["[1 1 0]", null, "[1 -1 0]"], "change_in_formation_energy_meV": [-5, 0, -22], "mean_distance_from_H_to_its_1_nearest_Ga_Å": [1.615, 1.615, 1.615], "mean_distance_from_S_to_its_3_nearest_Ga_Å": [2.38, 2.386, 2.387]}, "(+2/0)_above_the_valence_band_eV": [0.257, 0.327, 0.306]}}, "run_times": ["HSE06 relaxation and search for lower states of the perfect supercell, in the DFT code (256 atoms): 126 s on one H200.", "HSE06 relaxation and search for lower states, in the DFT code, 2 runs (257 atoms): 143 to 144 s each on one H100.", "HSE06 relaxations and searches for lower states under strain of the perfect supercell, in the DFT code (256 atoms): 252 s on one H100.", "HSE06 relaxations and searches for lower states under strain of the perfect supercell, in the DFT code, 5 runs (256 atoms): 242 to 463 s each on one H200.", "HSE06 relaxations and searches for lower states under strain, in the DFT code, 2 runs (257 atoms): 1,081 to 1,114 s each on one H100.", "DD-r²SCAN relaxation and search for lower states of the perfect supercell, in the DFT code (256 atoms): 180 s on one H100.", "DD-r²SCAN relaxation and search for lower states, in the DFT code, 2 runs (257 atoms): 196 to 202 s each on one H100.", "r²SCAN relaxation and search for lower states of the perfect supercell, in the DFT code (256 atoms): 332 s on 32 vCPUs (AMD EPYC).", "r²SCAN relaxation and search for lower states, in the DFT code, 2 runs (257 atoms): 819 to 864 s each on 32 vCPUs (AMD EPYC 9755)."]}